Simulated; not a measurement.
{"material": "4H SiC(10-10) on Fm-3m MgO(100)", "family": "junctions of semiconductors and insulators", "design": {"substrate": "MgO", "film": "SiC 4H", "fit": 1}, "method": "One abrupt interface between two stoichiometric slabs in vacuum, at 0 K, with the film strained to the substrate. Each crystal was relaxed beforehand in r²SCAN+rVV10 in VASP. The learned potential PET-MAD ranked its faces and endings, and with D3 chose the arrangement, and but for a ferromagnet set the film's thinning and inner displacements and each slab's far face, which DFT holds as they are. r²SCAN+rVV10 in our DFT code (PAW, 480 eV, dipole correction) relaxed up to 6 Å on each side of the interface, and the same atoms of each slab alone, for up to three pairs of endings. The values are those of the pair with the highest work of separation less what its two cuts cost in the potential. Band edges are those of the unstrained bulk crystals in HSE06, plus any spin–orbit shift from r²SCAN in VASP, lined up by the atoms' potentials in each slab's middle, and followed to the interface along any field there.", "check_against_measurements": {"summary": "The valence offsets were compared with published measurements on 103 pairs, whatever face was measured, and the conduction offsets on 40, many of them derived from measured gaps. They were 0.91 and 0.93 eV off (root mean square). Half of the valence offsets were within 0.38 eV, but 19 missed by over 1 eV, and the worst by 3.9 eV. Sorted afterwards, those with a face that is said to be made neutral by a partly filled plane, or with a warning of a field, did no better than predicting no change, and those with a gap of over 6 eV were about 1.2 eV off. The work and the dipole are unchecked. About a fifth of the library was added after this comparison: most of its magnets, ordered alloys and semimetals, every crystal of over 24 atoms, and those with Pr, Nd or a noble gas.", "properties": {"valence offset": {"bar": "missed, with a mean error in a change of 0.92 eV, against a bar of 0.35 and 1.76 for predicting no change", "least_change_taken_as_resolved": "0.95 eV"}, "conduction offset": {"bar": "missed, with a mean error in a change of 0.70 eV, against a bar of 0.35 and 1.42 for predicting no change", "least_change_taken_as_resolved": "0.95 eV"}}}, "known_limit": "Our DFT code often warns that a k-mesh, which is shifted off Γ, lacks the crystal's symmetry. For 107 bulk crystals with that warning, the HSE06 gaps were within 0.1 eV of VASP's. Its effect on the slabs is untested.", "warnings": ["Nothing tests whether the two crystals would react, or whether this interface could be grown. Other faces, endings or oxygen contents can give very different values."], "caution": "Some of these results are doubtful; see the notes after them.", "substrate": {"formula": "MgO", "space_group": "Fm-3m", "lattice_lengths_A": [4.185, 4.185, 4.185], "face": "(100)", "cells_in_the_ending": 1, "outer_planes_before_relaxing": "MgO, MgO at 2.1 Å", "hse06_gap_eV": 6.69, "spin_orbit_coupling_included": false, "bare_ionisation_energy_eV": 6.3, "bare_electron_affinity_eV": -0.39}, "film": {"formula": "SiC", "space_group": "P6_3mc (4H)", "lattice_lengths_A": [3.074, 3.074, 10.063], "face": "(10-10)", "cells_in_the_ending": 1, "outer_planes_before_relaxing": "SiC, Si₂C₂ at 0.9 Å, SiC at 1.8 Å, SiC at 2.7 Å", "hse06_gap_eV": 3.14, "spin_orbit_coupling_included": false, "bare_ionisation_energy_eV": 6.45, "bare_electron_affinity_eV": 3.31}, "fit": "2 cells of SiC(10-10) on 7 of MgO(100), with [1-210] along [011], in 61.3 Å² and 238 atoms; the film is strained by +2.9% and −3.7% in the plane and +0.6% along its normal", "values": {"valence_offset_eV": 1.63, "conduction_offset_eV": -1.92, "work_of_separation_J_per_m2": 1.19, "shortest_distance_across_A": 1.68, "interface_dipole_eV": 1.78, "alignment": "straddling (type I), with the lower conduction edge in SiC and the higher valence edge in SiC"}, "standard_errors": {}, "definitions": {"valence_offset_eV": "The film's valence edge less the substrate's.", "conduction_offset_eV": "The film's conduction edge less the substrate's.", "work_of_separation_J_per_m2": "The energy to part the interface into two relaxed slabs, with the film still strained.", "shortest_distance_across_A": "The shortest distance between an atom of the substrate and one of the film.", "interface_dipole_eV": "How far joining raises the film's levels against the substrate's, from where a common vacuum level puts them."}, "search": ["the learned potential PET-MAD, with D3's dispersion, relaxed 32 placings, and has a work of separation of 1.42 J/m² for this one", "MgO ends, before relaxing and in one cell of its face, in MgO, MgO at 2.1 Å", "SiC ends, before relaxing and in one cell of its face, in SiC, Si₂C₂ at 0.9 Å, SiC at 1.8 Å, SiC at 2.7 Å"], "other_endings": [], "bonding": "shortest distance across 1.68 Å (Si–O, the film's atom first); contacts within 1.17 times their covalent radii and 0.7 Å of both atoms' shortest: Si–O 3.3 per nm² at 1.68–1.75 Å, C–Mg 4.9 per nm² at 2.44–2.49 Å, Si–Mg 1.6 per nm² at 2.69 Å", "structure": {"cell_A": [[2.959, 0.0, 0.0], [0.0, 20.713, 0.0], [0.0, 0.0, 50.4]], "symbols": "Mg O Mg O Mg O Mg O Mg O Mg O Mg O Mg O Mg O Mg O Mg O Mg O Mg O Mg O Mg O Mg O Mg O Mg O Mg O Mg O Mg O Mg O Mg O Mg O Mg O Mg O Mg O Mg O Mg O Mg O Mg O Mg O Mg O Mg O Mg O Mg O Mg O Mg O Mg O Mg O Mg O Mg O Mg O Mg O Mg O Mg O Mg O Mg O Mg O Mg O Mg O Mg O Mg O Mg O Mg O Mg O Mg O Mg O Mg O Mg O Mg O Mg O Mg O Si C Si Si C C Si C Si C Si Si C C Si C Si C Si Si C C Si C Si C Si Si C C Si C Si C Si Si C C Si C Si C Si Si C C Si C Si C Si Si C C Si C Si C Si Si C C Si C Si C Si Si C C Si C Si C Si Si C C Si C Si C Si Si C C Si C Si C Si Si C C Si C Si C Si Si C C Si C Si C Si Si C C Si C", "substrate_atoms": 126, "positions_from_the_learned_potential_A": [[2.96, 20.71, 6.96], [1.48, 1.48, 6.95], [1.48, 1.48, 9.05], [2.96, 20.71, 9.07], [2.96, 2.96, 11.15], [1.48, 1.48, 11.16], [1.48, 1.48, 13.25], [0.0, 2.96, 13.25], [0.0, 0.0, 15.34], [1.48, 1.48, 15.34], [1.48, 1.48, 17.43], [2.96, 0.0, 17.43], [0.0, 20.7, 19.58], [1.48, 1.48, 19.55], [1.48, 1.52, 21.63], [0.0, 0.07, 21.76], [0.0, 20.64, 23.88], [1.48, 1.61, 24.16], [2.96, 2.96, 6.96], [1.48, 4.44, 6.95], [1.48, 4.44, 9.05], [2.96, 2.96, 9.07], [2.96, 5.92, 11.15], [1.48, 4.44, 11.16], [1.48, 4.44, 13.25], [2.96, 5.92, 13.25], [0.0, 2.96, 15.34], [1.48, 4.44, 15.34], [1.48, 4.44, 17.43], [2.96, 2.96, 17.43], [0.0, 2.96, 19.55], [1.48, 4.41, 19.48], [1.48, 4.55, 21.57], [0.0, 2.95, 21.67], [0.01, 3.34, 23.74], [1.49, 4.64, 23.52], [2.96, 5.92, 6.96], [1.48, 7.4, 6.95], [1.48, 7.4, 9.05], [2.96, 5.92, 9.07], [2.96, 8.88, 11.15], [1.48, 7.4, 11.16], [1.48, 7.4, 13.25], [0.0, 8.88, 13.25], [2.96, 5.92, 15.34], [1.48, 7.4, 15.34], [1.48, 7.4, 17.43], [2.96, 5.92, 17.43], [0.0, 5.93, 19.48], [1.48, 7.4, 19.44], [1.48, 7.34, 21.58], [0.0, 5.94, 21.44], [0.0, 6.08, 24.02], [1.48, 7.4, 23.6], [2.96, 8.88, 6.96], [1.48, 10.36, 6.95], [1.48, 10.36, 9.05], [2.96, 8.88, 9.07], [2.96, 11.84, 11.15], [1.48, 10.36, 11.16], [1.48, 10.36, 13.25], [0.0, 11.84, 13.25], [0.0, 8.88, 15.34], [1.48, 10.36, 15.34], [1.48, 10.36, 17.43], [2.96, 8.88, 17.43], [0.0, 8.85, 19.5], [1.48, 10.37, 19.49], [1.48, 10.26, 21.54], [0.0, 8.85, 21.51], [0.0, 8.74, 23.65], [1.48, 10.15, 23.58], [2.96, 11.84, 6.96], [1.48, 13.32, 6.95], [1.48, 13.32, 9.05], [2.96, 11.84, 9.07], [2.96, 14.8, 11.15], [1.48, 13.32, 11.16], [1.48, 13.32, 13.25], [0.0, 14.8, 13.25], [0.0, 11.84, 15.34], [1.48, 13.32, 15.34], [1.48, 13.32, 17.43], [2.96, 11.84, 17.43], [0.0, 11.84, 19.54], [1.48, 13.32, 19.56], [1.48, 13.29, 21.71], [0.0, 11.81, 21.62], [0.0, 11.46, 23.63], [1.48, 12.76, 24.0], [2.96, 14.8, 6.96], [1.48, 16.27, 6.95], [1.48, 16.27, 9.05], [2.96, 14.79, 9.07], [2.96, 17.75, 11.15], [1.48, 16.27, 11.16], [1.48, 16.27, 13.25], [0.0, 17.75, 13.25], [0.0, 14.8, 15.34], [1.48, 16.27, 15.34], [1.48, 16.27, 17.43], [2.96, 14.8, 17.43], [0.0, 14.81, 19.6], [1.48, 16.25, 19.55], [1.48, 16.36, 21.74], [0.0, 14.73, 21.81], [0.0, 15.1, 23.99], [1.48, 16.44, 23.7], [2.96, 17.75, 6.96], [1.48, 19.23, 6.95], [1.48, 19.23, 9.05], [2.96, 17.75, 9.07], [2.96, 20.71, 11.15], [1.48, 19.23, 11.16], [1.48, 19.23, 13.25], [0.0, 20.71, 13.25], [0.0, 17.75, 15.34], [1.48, 19.23, 15.34], [1.48, 19.23, 17.43], [2.96, 17.75, 17.43], [0.0, 17.77, 19.57], [1.48, 19.27, 19.53], [1.48, 19.18, 21.77], [0.0, 17.79, 21.55], [2.96, 17.8, 24.3], [1.48, 19.28, 23.82], [1.47, 7.51, 43.37], [1.47, 9.21, 43.45], [2.95, 10.02, 42.8], [2.95, 4.78, 42.54], [2.95, 1.47, 42.57], [2.95, 6.61, 42.78], [1.47, 2.13, 41.83], [1.47, 4.09, 41.75], [2.95, 7.43, 40.87], [2.95, 9.29, 40.91], [1.47, 9.97, 40.02], [1.47, 4.78, 39.96], [1.47, 1.52, 39.98], [1.47, 6.69, 40.02], [2.95, 2.17, 39.09], [2.95, 4.11, 39.08], [1.47, 7.37, 38.23], [1.47, 9.3, 38.24], [2.95, 9.96, 37.33], [2.95, 4.79, 37.31], [2.95, 1.53, 37.32], [2.95, 6.71, 37.32], [1.47, 2.2, 36.4], [1.47, 4.12, 36.39], [2.95, 7.37, 35.55], [2.95, 9.3, 35.56], [1.47, 9.96, 34.65], [1.47, 4.79, 34.63], [1.47, 1.53, 34.64], [1.47, 6.71, 34.64], [2.95, 2.2, 33.72], [2.95, 4.12, 33.71], [1.47, 7.37, 32.88], [1.47, 9.3, 32.89], [2.95, 9.96, 31.97], [2.95, 4.79, 31.95], [2.95, 1.53, 31.96], [2.95, 6.71, 31.96], [1.47, 2.2, 31.05], [1.47, 4.12, 31.04], [2.95, 7.35, 30.15], [2.95, 9.3, 30.18], [1.47, 9.96, 29.27], [1.47, 4.79, 29.28], [1.47, 1.5, 29.3], [1.47, 6.71, 29.23], [2.95, 2.2, 28.42], [2.95, 4.08, 28.44], [1.47, 7.23, 27.31], [1.47, 9.3, 27.43], [2.95, 10.08, 26.68], [2.95, 4.69, 26.62], [2.95, 1.4, 26.66], [2.95, 6.55, 26.51], [1.47, 2.09, 25.84], [1.47, 3.85, 25.96], [1.47, 17.86, 43.37], [1.47, 19.57, 43.45], [2.95, 20.38, 42.8], [2.95, 15.14, 42.54], [2.95, 11.83, 42.57], [2.95, 16.97, 42.78], [1.47, 12.48, 41.83], [1.47, 14.45, 41.75], [2.95, 17.78, 40.87], [2.95, 19.65, 40.91], [1.47, 20.32, 40.02], [1.47, 15.13, 39.96], [1.47, 11.88, 39.98], [1.47, 17.04, 40.02], [2.95, 12.52, 39.09], [2.95, 14.47, 39.08], [1.47, 17.73, 38.23], [1.47, 19.66, 38.24], [2.95, 20.32, 37.33], [2.95, 15.14, 37.31], [2.95, 11.88, 37.32], [2.95, 17.06, 37.32], [1.47, 12.55, 36.4], [1.47, 14.48, 36.39], [2.95, 17.73, 35.55], [2.95, 19.66, 35.56], [1.47, 20.32, 34.65], [1.47, 15.14, 34.63], [1.47, 11.88, 34.64], [1.47, 17.06, 34.64], [2.95, 12.55, 33.72], [2.95, 14.48, 33.71], [1.47, 17.73, 32.88], [1.47, 19.66, 32.89], [2.95, 20.32, 31.97], [2.95, 15.14, 31.95], [2.95, 11.88, 31.96], [2.95, 17.06, 31.96], [1.47, 12.55, 31.05], [1.47, 14.48, 31.04], [2.95, 17.72, 30.19], [2.95, 19.65, 30.23], [1.47, 20.31, 29.34], [1.47, 15.16, 29.29], [1.47, 11.89, 29.23], [1.47, 17.07, 29.29], [2.95, 12.62, 28.34], [2.95, 14.51, 28.42], [1.47, 17.71, 27.46], [1.47, 19.62, 27.6], [2.95, 20.27, 26.76], [2.95, 15.31, 26.66], [2.95, 11.96, 26.45], [2.95, 17.16, 26.59], [1.48, 12.85, 25.7], [1.47, 14.61, 25.87]], "relaxed_positions_A": [[2.96, 20.71, 6.96], [1.48, 1.48, 6.95], [1.48, 1.48, 9.05], [2.96, 20.71, 9.07], [2.96, 2.96, 11.15], [1.48, 1.48, 11.16], [1.48, 1.48, 13.25], [0.0, 2.96, 13.25], [0.0, 0.0, 15.34], [1.48, 1.48, 15.34], [1.48, 1.48, 17.43], [2.96, 0.0, 17.43], [-0.0, 20.7, 19.54], [1.48, 1.47, 19.55], [1.48, 1.53, 21.59], [-0.0, 0.07, 21.78], [-0.0, 20.73, 23.83], [1.48, 1.6, 24.14], [2.96, 2.96, 6.96], [1.48, 4.44, 6.95], [1.48, 4.44, 9.05], [2.96, 2.96, 9.07], [2.96, 5.92, 11.15], [1.48, 4.44, 11.16], [1.48, 4.44, 13.25], [2.96, 5.92, 13.25], [0.0, 2.96, 15.34], [1.48, 4.44, 15.34], [1.48, 4.44, 17.43], [2.96, 2.96, 17.43], [0.0, 2.97, 19.52], [1.48, 4.41, 19.49], [1.48, 4.54, 21.56], [0.0, 2.93, 21.66], [0.0, 3.31, 23.71], [1.48, 4.6, 23.51], [2.96, 5.92, 6.96], [1.48, 7.4, 6.95], [1.48, 7.4, 9.05], [2.96, 5.92, 9.07], [2.96, 8.88, 11.15], [1.48, 7.4, 11.16], [1.48, 7.4, 13.25], [0.0, 8.88, 13.25], [2.96, 5.92, 15.34], [1.48, 7.4, 15.34], [1.48, 7.4, 17.43], [2.96, 5.92, 17.43], [0.0, 5.93, 19.48], [1.48, 7.41, 19.46], [1.48, 7.34, 21.57], [0.0, 5.93, 21.47], [0.0, 6.02, 23.92], [1.48, 7.36, 23.6], [2.96, 8.88, 6.96], [1.48, 10.36, 6.95], [1.48, 10.36, 9.05], [2.96, 8.88, 9.07], [2.96, 11.84, 11.15], [1.48, 10.36, 11.16], [1.48, 10.36, 13.25], [0.0, 11.84, 13.25], [0.0, 8.88, 15.34], [1.48, 10.36, 15.34], [1.48, 10.36, 17.43], [2.96, 8.88, 17.43], [0.0, 8.86, 19.49], [1.48, 10.37, 19.52], [1.48, 10.26, 21.57], [-0.0, 8.85, 21.55], [-0.0, 8.69, 23.64], [1.48, 10.09, 23.73], [2.96, 11.84, 6.96], [1.48, 13.32, 6.95], [1.48, 13.32, 9.05], [2.96, 11.84, 9.07], [2.96, 14.8, 11.15], [1.48, 13.32, 11.16], [1.48, 13.32, 13.25], [0.0, 14.8, 13.25], [0.0, 11.84, 15.34], [1.48, 13.32, 15.34], [1.48, 13.32, 17.43], [2.96, 11.84, 17.43], [-0.0, 11.84, 19.55], [1.48, 13.33, 19.6], [1.48, 13.29, 21.74], [-0.0, 11.79, 21.68], [-0.0, 11.43, 23.68], [1.48, 12.71, 24.06], [2.96, 14.8, 6.96], [1.48, 16.27, 6.95], [1.48, 16.27, 9.05], [2.96, 14.79, 9.07], [2.96, 17.75, 11.15], [1.48, 16.27, 11.16], [1.48, 16.27, 13.25], [0.0, 17.75, 13.25], [0.0, 14.8, 15.34], [1.48, 16.27, 15.34], [1.48, 16.27, 17.43], [2.96, 14.8, 17.43], [-0.0, 14.8, 19.6], [1.48, 16.26, 19.59], [1.48, 16.37, 21.77], [-0.0, 14.74, 21.88], [-0.0, 15.15, 24.02], [1.48, 16.51, 23.75], [2.96, 17.75, 6.96], [1.48, 19.23, 6.95], [1.48, 19.23, 9.05], [2.96, 17.75, 9.07], [2.96, 20.71, 11.15], [1.48, 19.23, 11.16], [1.48, 19.23, 13.25], [0.0, 20.71, 13.25], [0.0, 17.75, 15.34], [1.48, 19.23, 15.34], [1.48, 19.23, 17.43], [2.96, 17.75, 17.43], [-0.0, 17.77, 19.58], [1.48, 19.27, 19.56], [1.48, 19.21, 21.74], [-0.0, 17.82, 21.61], [2.96, 17.85, 24.3], [1.48, 19.38, 23.98], [1.47, 7.47, 43.45], [1.47, 9.17, 43.53], [2.95, 9.98, 42.87], [2.95, 4.74, 42.61], [2.95, 1.43, 42.65], [2.95, 6.58, 42.85], [1.47, 2.09, 41.9], [1.47, 4.05, 41.82], [2.95, 7.39, 40.94], [2.95, 9.25, 40.98], [1.47, 9.93, 40.09], [1.47, 4.74, 40.03], [1.47, 1.48, 40.06], [1.47, 6.65, 40.09], [2.95, 2.13, 39.16], [2.95, 4.07, 39.15], [1.47, 7.34, 38.31], [1.47, 9.26, 38.32], [2.95, 9.92, 37.4], [2.95, 4.75, 37.38], [2.95, 1.49, 37.39], [2.95, 6.67, 37.39], [1.47, 2.16, 36.48], [1.47, 4.08, 36.47], [2.95, 7.34, 35.63], [2.95, 9.26, 35.64], [1.47, 9.92, 34.72], [1.47, 4.75, 34.7], [1.47, 1.49, 34.71], [1.47, 6.67, 34.71], [2.95, 2.16, 33.8], [2.95, 4.08, 33.79], [1.47, 7.34, 32.95], [1.47, 9.26, 32.96], [2.95, 9.92, 32.04], [2.95, 4.75, 32.02], [2.95, 1.49, 32.03], [2.95, 6.67, 32.03], [1.47, 2.16, 31.12], [1.47, 4.08, 31.11], [2.95, 7.3, 30.22], [2.95, 9.26, 30.24], [1.47, 9.94, 29.35], [1.47, 4.74, 29.35], [1.47, 1.46, 29.34], [1.47, 6.67, 29.3], [2.95, 2.16, 28.45], [2.95, 4.05, 28.5], [1.47, 7.16, 27.39], [1.47, 9.26, 27.47], [2.95, 10.1, 26.85], [2.95, 4.63, 26.68], [2.95, 1.29, 26.6], [2.95, 6.5, 26.58], [1.47, 2.05, 25.83], [1.47, 3.79, 26.02], [1.47, 17.82, 43.45], [1.47, 19.53, 43.53], [2.95, 20.34, 42.87], [2.95, 15.1, 42.61], [2.95, 11.79, 42.65], [2.95, 16.93, 42.85], [1.47, 12.45, 41.9], [1.47, 14.41, 41.82], [2.95, 17.74, 40.94], [2.95, 19.61, 40.98], [1.47, 20.28, 40.09], [1.47, 15.09, 40.03], [1.47, 11.84, 40.06], [1.47, 17.0, 40.09], [2.95, 12.48, 39.16], [2.95, 14.43, 39.15], [1.47, 17.69, 38.31], [1.47, 19.62, 38.32], [2.95, 20.28, 37.4], [2.95, 15.1, 37.38], [2.95, 11.84, 37.39], [2.95, 17.02, 37.39], [1.47, 12.51, 36.48], [1.47, 14.44, 36.47], [2.95, 17.69, 35.63], [2.95, 19.62, 35.64], [1.47, 20.28, 34.72], [1.47, 15.1, 34.7], [1.47, 11.84, 34.71], [1.47, 17.02, 34.71], [2.95, 12.51, 33.8], [2.95, 14.44, 33.79], [1.47, 17.69, 32.95], [1.47, 19.62, 32.96], [2.95, 20.28, 32.04], [2.95, 15.1, 32.02], [2.95, 11.84, 32.03], [2.95, 17.02, 32.03], [1.47, 12.51, 31.12], [1.47, 14.44, 31.11], [2.95, 17.67, 30.27], [2.95, 19.6, 30.3], [1.47, 20.28, 29.44], [1.47, 15.12, 29.37], [1.47, 11.86, 29.3], [1.47, 17.03, 29.38], [2.95, 12.6, 28.41], [2.95, 14.48, 28.47], [1.47, 17.64, 27.56], [1.47, 19.55, 27.69], [2.95, 20.23, 26.95], [2.95, 15.26, 26.71], [2.95, 11.93, 26.51], [2.95, 17.13, 26.68], [1.47, 12.84, 25.74], [1.47, 14.6, 25.89]], "largest_force_eV_per_A": 0.137}, "notes_on_the_results": {"warnings": ["Alone, the slab of SiC has states deep in its gap, as a face that isn't fully reconstructed does. Its bare levels, the dipole and the work may therefore be far from a real surface's."]}, "run_times": ["structure search with the learned potential PET-MAD and D3 (238 atoms): 442 s on 16 vCPUs (Intel Xeon).", "r²SCAN+rVV10 potentials and edges of a bulk crystal in our DFT code, 2 runs (2 to 8 atoms): 6 to 9 s each on 16 vCPUs (AMD EPYC, Intel Xeon).", "HSE06 band edges of a bulk crystal in our DFT code, 2 runs (2 to 8 atoms): 4 to 6 s each on 16 vCPUs (AMD EPYC).", "r²SCAN+rVV10 relaxation of a slab in our DFT code, 3 runs (112 to 238 atoms): 83 to 1,953 s each on 16 vCPUs (AMD EPYC).", "r²SCAN+rVV10 single point of a slab in our DFT code, 3 runs (112 to 238 atoms): 40 to 386 s each on 16 vCPUs (AMD EPYC, Intel Xeon)."]}